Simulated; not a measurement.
{"property": "energy of slip along a plane", "host": "RhAl", "host_structure": "B2", "slip": "slip by [0 0 1] on (1 1 0)", "condition": "+3% of normal strain", "series": ["The slip by [0 0 1] on (1 1 0) in B2 RhAl, by normal strain"], "definition": "It's the generalised stacking-fault energy: the excess over the perfect crystal, for each unit of area, as the crystal above a plane slips on that below. Its highest value is the unstable fault energy, and isn't a dislocation's Peierls barrier. On the straight path the atoms and the cell relax only along the normal. Its second half mirrors its first. On the free path they also relax sideways, at right angles to the vector. No atom relaxes along the vector, and the plane keeps its smallest cell, so a lower route may exist. The strain lies along the normal, with the plane's lattice held. Every functional's energy is at r²SCAN's constant normal stress, and counts the work done against that, which is most of the strain's effect, so their agreement on it says little.", "method": "r²SCAN, with plane waves and PAW, in a leaning periodic cell of 20 atoms with no vacuum, and one slip plane in its 22 Å. The learned potential PET-MAD mapped 121 shifts, up to 1.0 Å to either side of the straight path, in the unstrained neutral crystal. Its lowest route gave the free path's starts. The plane waves faded out smoothly about a cutoff of 450 eV, with Gaussian smearing of 0.2 eV, and energies are taken to zero width. It was relaxed on 11×8×2 (generalised) k-points, and its energy is on 19×13×2 (generalised). The DFT code's search for lower electronic states ran on each final structure, and included magnetic ones. PBEsol, RPBE and LDA repeated the highest points as single points on r²SCAN's structures, at 360, 360 and 360 eV. The structures were scaled by 0.998 for PBEsol, 1.014 for RPBE and 0.990 for LDA, which brings the pure host to that functional's own volume. There is no spin–orbit coupling, and no vibration or temperature. Neighbours are listed out to 3.15 Å, or to 1.22 times the nearest one's distance if that is more.", "known_errors": "The energy of slip hasn't been checked against measurements. Cells half as long again moved six curves' tops by 0.3% on average. A search on a wider grid, with about four times the points, found no lower unbroken path for any of 20 curves drawn at random. The effect of strain or of carriers hasn't been checked against measurements.", "geometry_r2SCAN": {"vector_in_the_printed_cells_ang": [-2.979, 0.0, 0.0], "its_length_ang": 2.979, "gap_between_the_atomic_planes_ang": 2.169}, "straight_path": {"highest_energy_mJ_per_m2": {"r2SCAN": 1244, "PBEsol": 1195, "RPBE": 965, "LDA": 1232}, "agreement": "The methods agree on the sign. They span 279, or 24% of their mean size.", "its_share_of_the_vector": 0.5, "steepest_slope_r2SCAN_GPa": 13.36, "curve_r2SCAN": {"share_of_the_vector": [0.1, 0.2, 0.3, 0.4, 0.5], "energy_mJ_per_m2": [173, 549, 914, 1158, 1244], "restoring_stress_GPa": [10.49, 13.14, 10.38, 5.46, 0.0], "expansion_along_the_normal_ang": [0.04, 0.14, 0.24, 0.31, 0.34], "shortest_distance_across_the_plane_ang": ["Al–Rh 2.52", "Rh–Al 2.49", "Rh–Al 2.51", "Rh–Al 2.53", "Al–Rh 2.54"]}, "at_the_highest_point_r2SCAN": {"on_the_coarser_mesh_mJ_per_m2": 1245, "nearest_inequivalent_atoms": [{"element": "Rh", "height_ang": -3.39, "neighbours_ang": "4 Al at 2.581, 2 Al at 2.595, 2 Al at 2.612, 2 Rh at 2.979, 2 Rh at 3.000, 2 Rh at 3.085", "bader_charge_e": -2.2}, {"element": "Al", "height_ang": -3.3, "neighbours_ang": "4 Rh at 2.581, 2 Rh at 2.626, 2 Rh at 2.680, 2 Al at 2.928, 2 Al at 2.979, 2 Al at 3.072", "bader_charge_e": 2.08}, {"element": "Al", "height_ang": -1.27, "neighbours_ang": "1 Rh at 2.537, 4 Rh at 2.583, 2 Rh at 2.595, 2 Al at 2.928, 2 Al at 2.979", "bader_charge_e": 1.91}, {"element": "Rh", "height_ang": -1.14, "neighbours_ang": "1 Al at 2.537, 4 Al at 2.583, 2 Al at 2.626, 2 Rh at 2.979, 2 Rh at 3.085", "bader_charge_e": -1.87}, {"element": "Rh", "height_ang": 1.27, "neighbours_ang": "1 Al at 2.537, 4 Al at 2.583, 2 Al at 2.626, 2 Rh at 2.979, 2 Rh at 3.085", "bader_charge_e": -1.87}, {"element": "Al", "height_ang": 1.4, "neighbours_ang": "1 Rh at 2.537, 4 Rh at 2.583, 2 Rh at 2.595, 2 Al at 2.928, 2 Al at 2.979", "bader_charge_e": 1.91}], "cell_ang": [[2.979, 0.0, 0.0], [0.0, 4.213, 0.0], [-1.489, 0.0, 22.03]], "atoms_ang": ["Rh 0.000 2.106 1.042", "Al 1.489 0.000 1.040", "Rh 0.000 0.000 3.204", "Al 1.489 2.106 3.219", "Rh 0.000 2.106 5.378", "Al 1.489 0.000 5.369", "Rh 0.000 0.000 7.514", "Al 1.489 2.106 7.606", "Rh 0.000 2.106 9.769", "Al 1.489 0.000 9.639", "Rh 1.489 0.000 12.176", "Al 0.000 2.106 12.306", "Rh 1.489 2.106 14.430", "Al 0.000 0.000 14.339", "Rh 1.489 0.000 16.567", "Al 0.000 2.106 16.575", "Rh 1.489 2.106 18.741", "Al 0.000 0.000 18.726", "Rh 1.489 0.000 20.903", "Al 0.000 2.106 20.905"]}}, "free_path": "It leapt 1.0 Å sideways between two points, past a ridge that wasn't calculated, so it gives no barrier.", "perfect_crystal_r2SCAN": {"space_group": "Pm-3m (221)", "unstrained_cell_to_which_the_indices_refer": {"a_ang": 2.979, "b_ang": 2.979, "c_ang": 2.979, "alpha": 90.0, "beta": 90.0, "gamma": 90.0}, "bulk_modulus_at_fixed_shape_and_sites_GPa": 213, "stress_xx_yy_zz_GPa_tension_positive": [3.8, 3.4, 9.9], "atoms": [{"element": "Rh", "neighbours_ang": "4 Al at 2.580, 4 Al at 2.631, 2 Rh at 2.979, 4 Rh at 3.024", "bader_charge_e": -2.09}, {"element": "Al", "neighbours_ang": "4 Rh at 2.580, 4 Rh at 2.631, 2 Al at 2.979, 4 Al at 3.024", "bader_charge_e": 2.09}]}, "run_times": ["r²SCAN relaxation of the perfect crystal, in the DFT code (2 atoms): 13 s on 8 vCPUs (AMD EPYC).", "a search of paths of slip on the learned potential PET-MAD (12 atoms): 22 s on 16 vCPUs (AMD EPYC).", "r²SCAN single points of the perfect crystal, in the DFT code (20 atoms): 144 s on 8 vCPUs (Intel Xeon).", "r²SCAN relaxations and single points along a slip, in the DFT code, 4 runs (20 atoms): 513 to 4,007 s each on 16 vCPUs (Intel Xeon, Intel Xeon Platinum 8488C).", "PBEsol search for the perfect crystal's volume, in the DFT code (2 atoms): 5 s on 8 vCPUs (AMD EPYC).", "PBEsol single points on r²SCAN's structures, in the DFT code (20 atoms): 378 s on 16 vCPUs (Intel Xeon).", "RPBE search for the perfect crystal's volume, in the DFT code (2 atoms): 7 s on 8 vCPUs (AMD EPYC).", "RPBE single points on r²SCAN's structures, in the DFT code (20 atoms): 162 s on 16 vCPUs (Intel Xeon).", "LDA search for the perfect crystal's volume, in the DFT code (2 atoms): 5 s on 8 vCPUs (AMD EPYC).", "LDA single points on r²SCAN's structures, in the DFT code (20 atoms): 169 s on 16 vCPUs (Intel Xeon 6975P-C)."]}